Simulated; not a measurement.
{"title": "The binding of Mn–O pairs in RuAl", "host": {"structure": "CsCl type", "space_group": "Pm-3m (221)", "sites_in_the_supercell": 108, "its_shortest_side_Å": 12.7}, "method": "Plane-wave PAW DFT in VASP 6.6.1, at 0 K and with no zero-point energy, in one periodic supercell of the ideal crystal. The learned potential PET-MAD proposed starts, and r²SCAN relaxed them. PBEsol and RPBE are single points on those structures, scaled to each one's own volume, and might themselves prefer others. All three share r²SCAN's corrections for a denser k-mesh and for elastic images. Relaxations were at a fixed lattice, at 420 eV on a 2×2×2 Γ-centred mesh. The pairs' began shaken, and any symmetry that they nearly ended with was then made exact. The guests' values are from final single points at 500 eV, on a 4×4×4 Γ-centred mesh, with Gaussian smearing of 0.2 eV extrapolated to none. The denser mesh is 5×5×5 Γ-centred, with r²SCAN's density held, so VASP warns of its stress and forces, which aren't used. The potential relaxed 34 placings of the pair, and r²SCAN 3 of those: the nearest few, and the potential's lowest. So a lower form, or a bound one further apart, can have been missed. Sites are compared without the correction for images, in the limit where the host is rich in Ru, and another composition can favour another site. Alone, Mn was relaxed with spin. The pairs were relaxed with spin, from one set of starting moments. A run with spin began with a few cycles of PBEsol+U, which aren't meant to converge, so that its moments started full. No value has a U.", "definitions": "A binding energy is the total energy of the two lone guests' cells, less that of the pair's cell and the perfect one, so it's positive where they attract. It's corrected for each cell's elastic energy with its periodic images, by point dipoles in an anisotropic continuum, from r²SCAN's stresses and stiffness in all three methods. Each guest is on the site that r²SCAN found lowest for it alone, of those listed as tried, and may shift in a pair. Only the lowest place of each sort is given, and another, such as a second kind of void, can lie within 0.03 eV. The host lacks only the atoms that the guests replace. No further vacancy, antisite or third guest takes part, and nothing precipitates, though any of those may lie far lower. Spins are collinear, with no spin–orbit coupling. A relaxation volume is that by which the free crystal would swell, and a moment is that in the atom's own sphere. A guest's neighbours are the host's atoms up to 0.35 Å beyond its nearest. A lone guest's offset of under 0.1 Å from its site may only be left from a shaken start.", "lab_check": "Pairs in compounds haven't been checked against measurements.", "known_errors": "The cell's size is probably the largest error. Going from 108 to 256 atoms moved r²SCAN's binding energy of the closest pair by 0.004 eV (2%) for Al–Al in Cu and 0.005 (10%) for Cu–Cu in Al, but by 0.08 (48%) for Ti–O in Al, whose greatest fell by 0.06 (60%). So one of under about 0.1 eV may be the cell's, even where the methods agree. Relaxing at the coarser settings can leave 0.02 eV, which is 20% of a weak binding of 0.1 eV. In five cases, denser meshes moved r²SCAN's by up to 0.024 eV (at most 14% of a case's largest), and the other two methods', with the shared correction, by up to 0.04 (at most 42%). In two, a higher cutoff with harder datasets moved them by up to 0.008 eV (5%). Those tests moved a lone guest's relaxation volume by up to 1.3 Å³ (20%). A harder search with the same potential, from another seed, found no lower pair in 6 of 6 cases. All these tests were in Al or Cu, but for one of the self-consistent mesh in Mo. Halving the smearing moves a binding energy by 0.005 eV on average (5% of a weak one), and by up to 0.025. No second code has repeated these values.", "host's_volume_per_atom_Å³": {"r²SCAN": 13.27, "PBEsol": 13.19, "RPBE": 13.78}, "lone_guests_in_r²SCAN": {"Mn": {"site": "in place of Al", "other_sites_tried_eV_above_it": {"in place of Ru": 0.58}, "neighbours_Å": "8 Ru at 2.58", "off_its_site_Å": 0.0, "Bader_charge": 0.71, "moment_μB": 3.1, "relaxation_volume_Å³": -0.2, "principal_elastic_dipoles_eV": [-0.3, -0.3, -0.3]}, "O": {"site": "between the sites", "other_sites_tried_eV_above_it": {"off-centre in a vacancy of Al": 2.0, "off-centre in a vacancy of Ru": 1.06}, "neighbours_Å": "2 Al at 1.81, 4 Ru at 2.16", "Bader_charge": -1.42, "relaxation_volume_Å³": 7.8, "principal_elastic_dipoles_eV": [9.2, 9.2, 14.2]}}, "pairs": [{"distance_Å": 1.95, "binding_energy_eV": {"r²SCAN": -0.45, "PBEsol": -0.306, "RPBE": -0.374}, "of_which_the_corrections_eV": {"for_images": 0.005, "to_the_densest_mesh": 0.019}, "r²SCAN": {"shared_neighbours": 0, "change_in_relaxation_volume_Å³": 0.8, "host's_largest_move_Å": 0.45, "Mn": {"neighbours_Å": "4 Ru at 2.47, 4 Ru at 2.74, 1 Al at 2.76", "off_its_site_Å": 0.26, "Bader_charge": 0.76, "moment_μB": 3.09}, "O": {"neighbours_Å": "1 Al at 1.75", "Bader_charge": -1.28, "moment_μB": 0.03}}}, {"distance_Å": 3.38, "binding_energy_eV": {"r²SCAN": -0.076, "PBEsol": -0.076, "RPBE": -0.069}, "of_which_the_corrections_eV": {"for_images": 0.0, "to_the_densest_mesh": 0.013}, "r²SCAN": {"shared_neighbours": 0, "change_in_relaxation_volume_Å³": 0.1, "host's_largest_move_Å": 0.32, "Mn": {"neighbours_Å": "2 Ru at 2.55, 2 Ru at 2.56, 2 Ru at 2.59, 2 Ru at 2.61", "off_its_site_Å": 0.04, "Bader_charge": 0.7, "moment_μB": 3.13}, "O": {"neighbours_Å": "2 Al at 1.81, 2 Ru at 2.15", "Bader_charge": -1.42, "moment_μB": 0.0}}}, {"distance_Å": 4.5, "binding_energy_eV": {"r²SCAN": 0.016, "PBEsol": 0.035, "RPBE": 0.026}, "of_which_the_corrections_eV": {"for_images": -0.001, "to_the_densest_mesh": 0.013}, "r²SCAN": {"shared_neighbours": 0, "change_in_relaxation_volume_Å³": -0.1, "host's_largest_move_Å": 0.32, "Mn": {"neighbours_Å": "1 Ru at 2.55, 1 Ru at 2.56, 6 Ru at 2.57", "off_its_site_Å": 0.02, "Bader_charge": 0.71, "moment_μB": 3.06}, "O": {"neighbours_Å": "2 Al at 1.81, 1 Ru at 2.15, 2 Ru at 2.16", "Bader_charge": -1.42, "moment_μB": 0.0}}}], "greatest_binding_energy_of_these_eV": {"r²SCAN": 0.016, "PBEsol": 0.035, "RPBE": 0.026}, "the_methods'_agreement": {"the_closest_form": "repels in r²SCAN, PBEsol and RPBE", "each_method's_lowest_form": "is within 0.02 eV of no binding in r²SCAN; attracts in PBEsol and RPBE", "methods_that_prefer_another_form_than_r²SCAN's_by_over_0.02_eV": "none"}, "atoms_near_r²SCAN's_lowest_pair_Å": "Mn 0.00 0.00 0.00; O -3.00 3.00 1.50; Al -3.00 3.00 3.31; Al -3.00 3.00 -0.31; Ru -4.52 4.52 1.50; Ru -4.52 1.47 1.50; Ru -1.47 4.52 1.50; Ru -1.46 1.46 1.49; Ru 1.48 -1.48 -1.48; Ru 1.47 -1.47 1.49; Ru -1.50 -1.46 1.49; Ru 1.46 1.50 1.49; Ru -1.49 -1.48 -1.48; Ru 1.48 1.49 -1.48; Ru -1.48 1.48 -1.50; Al -0.01 -2.97 0.02; Al 2.97 0.01 0.02; Al 0.00 0.00 -2.98; Al -2.99 0.00 -0.03; Al 0.00 2.99 -0.03; Al -0.01 0.01 3.00; Al -2.99 6.00 3.03; Al -6.00 2.99 3.03; Al -5.99 3.00 -0.04; Al -3.00 5.99 -0.04; Al 0.00 2.99 3.03; Al -2.99 0.00 3.03", "doubts": ["Some of these results are doubtful; see the notes after them."], "notes_on_the_results": {"doubts": ["For the lone Mn, a position in place of Ru would be lower where the host is poor in Ru, and its pairs could bind quite differently."]}, "run_times": ["a reference's energy against its size, by r²SCAN in VASP, 3 runs (2 to 4 atoms): 88 to 187 s each on 32 vCPUs (AMD EPYC).", "a reference's energy against its size, by PBEsol in VASP (2 atoms): 73 s on 32 vCPUs (AMD EPYC).", "a reference's energy against its size, by RPBE in VASP (2 atoms): 58 s on 32 vCPUs (Intel Xeon).", "a relaxation by r²SCAN at the quick settings, in VASP, 16 runs (108 to 109 atoms): 2,525 to 16,945 s each on 32 vCPUs (AMD EPYC, Intel Xeon).", "the strained host, for its stiffness, by r²SCAN in VASP, 6 runs (2 atoms): 704 to 907 s each on 32 vCPUs (AMD EPYC, Intel Xeon).", "tests of the perfect cell for a distortion and a moment, by r²SCAN in VASP (108 atoms): 12,940 s on 32 vCPUs (AMD EPYC).", "a single point by r²SCAN at the final settings, and on a denser mesh with its density held, in VASP, 9 runs (108 to 109 atoms): 2,471 to 25,252 s each on 32 vCPUs (AMD EPYC, Intel Xeon).", "a search with the learned potential PET-MAD, 10 runs: 32 to 116 s each on 8 vCPUs (AMD EPYC, Intel Xeon).", "a single point by PBEsol at the final settings, in VASP, 6 runs (108 to 109 atoms): 596 to 11,955 s each on 32 vCPUs (AMD EPYC, Intel Xeon).", "a single point by RPBE at the final settings, in VASP, 6 runs (108 to 109 atoms): 871 to 17,369 s each on 32 vCPUs (AMD EPYC, Intel Xeon)."]}